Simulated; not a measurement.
{"formula": "CaTi4Te8", "space_group": "R-3m", "property": "magnetic ground state among collinear orders", "method": {"name": "r²SCAN+rVV10", "program": "dft", "known_error": "On metals with no moment on V to Ni or in an f shell in our tests, it told rightly whether a magnet has a net moment or is an antiferromagnet in 4 of 7, gave moments to 7 of 18 that have no magnetic order, and made weak magnets' moments several times too large. Its competing phases and elements may have used any of our builds. Put on one zero, their energies agreed within 0.13 meV per atom in nine of ten, but about one magnetic run in fifty ended in another state."}, "notes": ["The moments are spins alone, and a site's is that within a sphere whose radius is about 0.4 of its atom's shortest bond.", "A label such as Ti1 counts that element's sites, in the structure's order.", "The values with spin–orbit coupling rest on a further run, with no atom moved and the spins started along c. All the others leave it out.", "r²SCAN+rVV10 can give a metal moments that are too large, or that the real one lacks, and can choose the wrong order."], "caution": "Some of these results are doubtful; see the notes after them.", "structure": {"cell": {"a": 7.739, "c": 22.229}, "sites": [["Ca", "3a", 0, 0, 0], ["Ti", "3b", 0, 0, 0.5], ["Ti", "9d", 0.5, 0, 0.5], ["Te", "6c", 0, 0, 0.2419], ["Te", "18h", 0.1632, 0.8368, 0.5752]], "relaxed_in": "r²SCAN+rVV10", "starting_structure": "a guess, made by putting other elements into another crystal's structure, and relaxing or resizing it with learned potentials"}, "values": {"magnetic_order": "antiferromagnetic", "kind_of_order_is_decided_in_this_method": false, "net_moment_μB_per_formula_unit": 0.0, "site_moments_μB": {"Ti1": [0.69, -0.69], "Ti2": [0.5, -0.5], "Te1": [0.06, -0.06], "Te2": [0.05, -0.05]}, "with_spin_orbit": {"sizes_of_spin_moments_μB": {"Ti": {"from": 0.51, "to": 0.67}}}, "without_it_on_the_same_k_points": {"sizes_of_spin_moments_μB": {"Ti": {"from": 0.52, "to": 0.68}}}, "list_of_orders": [{"order": "the ground state's order (spins opposed in none of the Ti1–Ti2 pairs at 3.87 Å, none at 6.70 Å and all at 7.74 Å)", "energy_meV_per_magnetic_atom": -0.4}, {"order": "parallel spins", "energy_meV_per_magnetic_atom": 0}, {"order": "spins opposed in 1/3 of the Ti1–Ti2 pairs at 3.87 Å, 2/3 at 6.70 Å and 1/3 at 7.74 Å (0.3 to 0.5 μB on Ti)", "energy_meV_per_magnetic_atom": 14.9}, {"order": "spins opposed in 1/3 of the Ti1–Ti2 pairs at 3.87 Å, 2/3 at 6.70 Å and 5/6 at 7.74 Å (0.3 to 0.5 μB on Ti)", "energy_meV_per_magnetic_atom": 15.2}]}, "ground_state": {"method": "r²SCAN+rVV10", "program": "dft", "energy_above_hull_meV_per_atom": 56}, "notes_on_the_results": {"notes": ["By their coarse meshes of k-points, the list's energies can be several meV off.", "The magnetic order is undecided, since the lowest states are too close to rank with confidence. One of them has a net moment of 2.1 μB per formula unit, and the values are for another. Spins are parallel out to 6.70 Å, and opposed in all of the Ti1–Ti2 pairs at 7.74 Å and in 2/5 of the Ti2–Ti2 pairs at 7.74 Å. The spins form alternating (001) layers, 7.4 Å apart.", "This is the lowest state found from 11 collinear starts. The list's distances and energies, per Ti, are from rougher runs with fewer k-points, on the structure relaxed from parallel spins. With the full k-points, and relaxed only where that promised a gain, this state lies 0.7 meV per Ti below parallel spins. Relaxing this order promised next to no gain, so its structure is the one to which the parallel start relaxed. The list leaves out further states, from +15.9 up."]}}